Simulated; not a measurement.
{"reaction": "WOCl4 + Zn(C2H5)2 → WO(C2H5)Cl3 + Zn(C2H5)Cl", "what": "Exchange of ligands in the gas: Cl on W changes places with C2H5 on the Zn of Zn(C2H5)2.", "about": "One reaction of two uncharged molecules in the gas. The first is a precursor for atomic layer or chemical vapour deposition, a fragment of one or the product of its earlier exchanges, and the other a co-reactant, etchant, by-product or radical that it may meet. Such reactions run where doses overlap, and are only analogues of those on a surface. The reaction was listed by rule, so the same pair may react faster in another way, and its molecules may never have been made. Each is taken as a monomer, though some, such as BH3 and many of Al's, dimerise. Formulas show which atoms are joined, and no multiple bonds.", "method": {"program": "PySCF 2.15.1, in Gaussian basis sets with density fitting. Elements beyond Kr have scalar-relativistic core potentials, and lighter ones no relativity.", "search": "The learned potential OrbMol-v2 searched each molecule's shapes, conformers and spins. It sought the path from random guesses with the bonds half made, and by drawing the free molecules together, and followed each saddle down on both sides. Isomers of one complex are taken to interconvert freely.", "structures": "The lowest few forms of each molecule and the lowest path's saddles were relaxed in ωB97X-D3(BJ), in def2-TZVP with def2-SVP on C and H. So were that path's intermediates, and the reactants' complex and the deepest one where the potential binds them by over 34 kJ/mol, in one whole spin. That functional also gave the harmonic vibrations (by finite differences), the dipoles, the Mayer bond orders and the Hirshfeld charges, whose free atoms are spherical, spin-restricted Hartree–Fock ones. A structure that is marked as repeated is ωB97X-V's instead, as are its vibrations.", "energies": "Single points on those structures in def2-TZVPD, with no counterpoise correction. ωB97M-V is the main method, and each molecule has the spin that is lowest in it. Open shells are unrestricted, and so is a singlet saddle, pair's complex or molecule with a partly filled d shell, where ωB97X-D3(BJ) finds that lower. Those states were tested for stability only in that functional, from which the others start. The d⁰ molecules of Cr, Ru and Os were tested too, unless a doubt says otherwise, but are taken as open shells only where all four functionals prefer that by 8 kJ/mol or more, since exact exchange favours it. Other singlet molecules are restricted and untested. r²SCAN has no exact exchange, and usually puts barriers too low. Spin–orbit coupling is left out, but for the levels of free O, OH and halogen atoms, which are from separate first-order PBE0 runs in our DFT code.", "CCSD(T)": "On restricted Hartree–Fock orbitals with a frozen core, in def2-TZVPP, plus MP2's change on going to def2-QZVPP. It isn't extrapolated to a complete basis. Transition metals' outer s and p shells, and the d shells of Ga to Br and In to I, are correlated in these valence bases with no counterpoise correction, which overbinds their saddles and complexes (by up to 26 kJ/mol, or 39%, in a few tests in MP2).", "thermal_terms": "Ideal gases at 1 bar, of rigid rotors with unscaled harmonic vibrations, each in one conformer. The entropy of modes under about 100 cm⁻¹ is damped by Grimme's formula. All the methods share these terms.", "rates": "Transition-state theory from the free reactants over each saddle, with Eckart's tunnelling. That is in series with their meeting, as hard spheres 5 Å across, and with the products' parting, by detailed balance with such a meeting (or for a single product, with its falling apart at kT/h). They're forward rates, in the limit of high pressure, with any complex in a steady state. An error of 10 kJ/mol changes one eightfold at 300 °C. The shared entropies' error can be tenfold too, and isn't in the spread."}, "known_errors": ["Against measurements on small molecules, ωB97M-V missed three of our five marks. Its reaction enthalpies are off by 7 kJ/mol on average (8%) in 27 cases with no transition metal, which passed, and by 20 (24%) in 14 with one, which missed. Its 16 rates of abstraction are off threefold on average, which passed. Its 12 other rates are off twentyfold, and their changes between like cases by 106%, which missed. The worst are its only two of transition metals: Ti(NMe2)4 with NH3 is ten million times too slow, for no known reason, and Fe(CO)4 with H2, which changes spin, 20,000 times too fast. Its 20 activation energies are off by 7 kJ/mol (42%), which missed. In that order CCSD(T), which lacks that Ti case, is off by 6%, 16%, elevenfold, eightfold and 21%. Four more cases have no calculated rate. Nearly all the rates are of silanes and germanes, and none is of Mo, W, Ru, Rh or Ir, nor of an exchange between centres, a silylation, an addition to an oxo or a transfer of O.", "In 47 random cases with a rate, most of them small, a separate search from other random starts gave one over ten times higher in 1 (2%), by 300,000 times, and over ten times lower in 2.", "DFT refines only the potential's lowest saddle for a stage, unless that fails. "], "molecules": {"WOCl4": {"spin": "singlet", "reacting_bonds": ["W–Cl 2.28 Å, order 1.10"], "charges_e": ["W +0.69"], "dipole_D": 0.46, "symmetry_number": 4}, "Zn(C2H5)2": {"spin": "singlet", "reacting_bonds": ["Zn–C 1.96 Å, order 0.97"], "charges_e": ["Zn +0.48"], "dipole_D": 0.13, "symmetry_number": 2}, "WO(C2H5)Cl3": {"spin": "singlet", "reacting_bonds": ["W–C 2.14 Å, order 0.97"], "charges_e": ["W +0.69"], "dipole_D": 2.15, "symmetry_number": 1}, "Zn(C2H5)Cl": {"spin": "singlet", "reacting_bonds": ["Zn–Cl 2.11 Å, order 1.02"], "charges_e": ["Zn +0.50"], "dipole_D": 2.61, "symmetry_number": 1}}, "reaction_enthalpy_at_298_K_kJ_mol": {"ωB97M-V": -79.8, "PW6B95-D3(BJ)": -73.5, "PBE0-D3(BJ)": -73.6, "r²SCAN-D4": -66.3, "CCSD(T)": -75.0, "range": "13.5 kJ/mol, 18% of their mean size", "signs": "agree"}, "of_which_zero_point_kJ_mol": 3.7, "reaction_entropy_at_298_K_J_mol_K": -0.4, "ωB97M-V_reaction_free_energy_at_1_bar_kJ_mol": {"100 °C": -79.8, "200 °C": -80.0, "300 °C": -80.3, "400 °C": -80.5}, "paths": [{"whole_spin": "singlet", "tries": 204, "path": "The lowest that one search found. A lower one may exist.", "another_search": "Those tries were in two searches, of which the other gave a path that DFT didn't confirm whole.", "stages": [{"repeated": "So it was repeated in ωB97X-V, which gave any structure and vibrations here.", "saddle_between": "the reactants' complex and the products' complex, by descents in DFT", "imaginary_mode_cm-1": "41i", "enthalpy_over_the_free_reactants_at_298_K_kJ_mol": {"ωB97M-V": -23.8, "PW6B95-D3(BJ)": -29.7, "PBE0-D3(BJ)": -23.6, "r²SCAN-D4": -25.7, "range": "6.1 kJ/mol, 24% of their mean size", "signs": "agree"}, "of_which_zero_point_kJ_mol": 1.3, "entropy_at_298_K_J_mol_K": -188.2, "parting": ["W–Cl 2.45 Å, order 0.72", "Zn–C 2.16 Å, order 0.45"], "forming": ["W–C 2.49 Å, order 0.54", "Zn–Cl 2.45 Å, order 0.38"], "other_bonds_between_the_two": ["Cl–Zn 2.51 Å, order 0.30"], "charge_on_the_first_reactants_atoms_e": -0.03, "structure_Å": "W 0.00 0.00 0.00; Cl 2.20 -0.98 0.05; Cl -2.00 0.91 -0.54; Cl 0.94 1.98 0.60; Cl -0.74 -2.13 -0.94; O -0.38 -0.62 1.51; Zn 1.27 -1.54 -2.22; C 2.22 -2.63 -3.55; H 1.48 -3.26 -4.07; H 2.89 -3.33 -3.02; C 3.01 -1.80 -4.56; H 2.36 -1.10 -5.12; H 3.79 -1.19 -4.08; H 3.52 -2.43 -5.31; C 0.55 0.49 -2.38; H 1.58 0.64 -2.76; H 0.37 1.48 -1.93; C -0.43 0.29 -3.55; H -0.16 -0.59 -4.17; H -0.44 1.16 -4.23; H -1.46 0.13 -3.20"}], "lowest_complexes_found": [{"what": "the products' complex", "enthalpy_over_the_free_reactants_at_298_K_kJ_mol": {"ωB97M-V": -136.9, "PW6B95-D3(BJ)": -134.1, "PBE0-D3(BJ)": -126.0, "r²SCAN-D4": -118.4, "range": "18.5 kJ/mol, 14% of their mean size", "signs": "agree"}, "entropy_at_298_K_J_mol_K": -176.7, "parting": ["W–Cl 2.63 Å, order 0.47", "Zn–C 4.24 Å, order 0.00"], "forming": ["W–C 2.10 Å, order 1.09", "Zn–Cl 2.31 Å, order 0.58"], "other_bonds_between_the_two": ["Cl–Zn 2.44 Å, order 0.38", "Cl–Zn 2.59 Å, order 0.25"], "charge_on_the_first_reactants_atoms_e": -0.18}]}], "rates": {"caution": "Some of these results are doubtful; see the notes after them.", "°C": [100, 200, 300, 400], "log10_rate_constant_cm3_per_molecule_and_s": {"ωB97M-V": [-13.0, -13.5, -13.9, -14.1], "PW6B95-D3(BJ)": [-12.2, -12.9, -13.3, -13.6], "PBE0-D3(BJ)": [-13.0, -13.6, -13.9, -14.1], "r²SCAN-D4": [-12.7, -13.3, -13.7, -13.9], "range": [0.8, 0.7, 0.6, 0.5]}, "ωB97M-V_log10_chance_per_collision": [-3.3, -4.0, -4.3, -4.6], "ωB97M-V_limited_at_300_°C_by": "a saddle", "ωB97M-V_tunnelling_factor_at_the_highest_saddle": [1.0, 1.0, 1.0, 1.0], "notes_on_the_results": {"caution": ["The other search's path has no rate, and may lie lower, so the real rate may be far higher than the one given."]}}, "doubts": ["Some of these results are doubtful; see the notes after them."], "notes_on_the_results": {"doubts": ["Its highest saddle lies below the free reactants in electronic energy, where transition-state theory overstates the rate.", "The other search's path has no rate, and may lie lower, so the real rate may be far higher than the one given."]}, "run_times": ["search over shapes, conformers and spins, with the learned potential OrbMol-v2, 4 runs (6 to 15 atoms): 19 to 36 s each on 4 vCPUs (AMD EPYC).", "ωB97X-D3(BJ) relaxations and vibrations, and single points in four functionals, in PySCF, 3 runs (6 to 15 atoms): 303 to 584 s each on 8 vCPUs (AMD EPYC).", "ωB97X-D3(BJ) relaxations and vibrations, and single points in four functionals, in PySCF (9 atoms): 205 s on 4 vCPUs (AMD EPYC).", "search for a reaction's path, with the learned potential OrbMol-v2, 2 runs (21 atoms): 770 to 1,073 s each on 16 vCPUs (AMD EPYC).", "ωB97X-D3(BJ) saddle search and vibrations, and single points in four functionals, in PySCF (21 atoms): 24,693 s on 16 vCPUs (AMD EPYC).", "ωB97X-V saddle search and vibrations, and single points in four functionals, in PySCF (21 atoms): 23,479 s on 32 vCPUs (AMD EPYC).", "ωB97X-D3(BJ) relaxation of a complex, its vibrations, and single points in four functionals, in PySCF, 2 runs (21 atoms): 3,023 to 3,539 s each on 16 vCPUs (AMD EPYC, Intel Xeon).", "ωB97X-D3(BJ) single points along a path, and a saddle search from its top, in PySCF (21 atoms): 10,827 s on 16 vCPUs (AMD EPYC).", "ωB97X-V single points along a path, and a saddle search from its top, in PySCF (21 atoms): 16,241 s on 32 vCPUs (Intel Xeon).", "CCSD(T) in a triple-zeta basis, and MP2 in that and a quadruple-zeta one, in PySCF, 2 runs (6 to 9 atoms): 350 to 892 s each on 8 vCPUs (AMD EPYC).", "CCSD(T) in a triple-zeta basis, and MP2 in that and a quadruple-zeta one, in PySCF, 2 runs (12 to 15 atoms): 1,568 to 2,908 s each on 16 vCPUs (AMD EPYC)."]}